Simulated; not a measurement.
{"series": "Selective deposition: each precursor on a layer of AcOH [acetic acid] on a disordered RuO₂ layer on Ru(0001), with 3.8 OH per nm² (a model of ruthenium's native oxide)", "what_changes": "the precursor", "about": "These values are gathered from the members' own records, and the series may have further members that aren't given here. A pair of members is compared in the methods that have both. The methods disagree on it if two put it in opposite orders, each by more than any stated margin, and it's otherwise too close to tell if one is within that margin. Signs are counted likewise. A percentage is null where the mean size is within the margin. Agreement between methods doesn't show that they're right.", "quantities": [{"quantity": "the whole precursor's adsorption energy on the full layer, in eV", "methods_and_checks": ["Plane-wave PAW DFT on slabs in the DFT code. Learned potentials proposed the structures, r²SCAN+rVV10 converged them, and any other method is a single point on those. Energies have no zero-point terms. Each member has the fastest of its searched reactions, by transition-state theory at 250 °C and 10 Pa, so the sort can change along the series. A product can fall back until its by-product leaves, or until a further step uses it up, which is assumed to take a second. An H atom that splits off an arriving molecule on a metal is assumed not to return. The layer is one packing in a small periodic cell, on an ideal slab, and a missing molecule repeats in every cell. A real layer has a range of gaps, and boundaries and dirt, and can spread aside to make room. A co-reactant can also change it, as by hydrolysing a silane's remaining ligands. So these numbers don't say whether a real film grows. No barrier in a layer has been checked against a measurement. Forty cases on layers were searched again, from another seed and with twice the effort. In r²SCAN+rVV10, 76 bound states moved by 0.06 eV on average (5% of the binding), and three were lower by 0.2 to 0.9 eV. 126 reactions' tops moved by 0.15 eV (13% of their mean distance from the gas's level): 12 were lower by 0.2 to 1.3 eV, and 14 higher by 0.2 to 1.0. So the fastest rate at 250 °C moved over a hundredfold on 17 of 75 faces. Both searches share their potentials and their rules for sites, and can miss the same path. These are calculated steps on ideal slabs, and no forecast of whether or where a film grows, even where the methods agree. A rule that we built on such steps called 22 of 50 published cases of selective deposition rightly (44%), where always saying “no selectivity” gets 25."], "members": [{"member": "Hf(NMe₂)₄ [tetrakis(dimethylamido)hafnium]", "r²SCAN+rVV10": -1.44, "rev-vdW-DF2": -1.0, "optB88-vdW": -1.46}, {"member": "HfCl₄ [hafnium tetrachloride]", "r²SCAN+rVV10": -2.11, "rev-vdW-DF2": -1.6, "optB88-vdW": -1.88}, {"member": "MoCl₅ [molybdenum pentachloride]", "r²SCAN+rVV10": -1.52, "rev-vdW-DF2": -1.1, "optB88-vdW": -1.37}, {"member": "Ru(EtCp)₂ [bis(ethylcyclopentadienyl)ruthenium]", "r²SCAN+rVV10": -1.19, "rev-vdW-DF2": -0.93, "optB88-vdW": -1.36}, {"member": "Ru(tmm)(CO)₃ [tricarbonyl(trimethylenemethane)ruthenium]", "r²SCAN+rVV10": -0.87, "rev-vdW-DF2": -0.74, "optB88-vdW": -1.01}], "agreement": {"margin": 0.1, "all methods": {"on_each_member's_sign": {"agree": 5, "disagree": 0}, "on_each_pair's_order": {"agree": 7, "disagree": 0, "too_close_to_tell": 3}}, "rev-vdW-DF2 against r²SCAN+rVV10": {"on_each_member's_sign": {"agree": 5, "disagree": 0}, "on_each_pair's_order": {"agree": 8, "disagree": 0, "too_close_to_tell": 2}, "mean_difference": 0.352, "mean_absolute_difference_as_percent_of_the_mean_size": 24.7, "mean_absolute_difference_in_changes_between_members_as_percent_of_their_mean_size": 33.5}, "optB88-vdW against r²SCAN+rVV10": {"on_each_member's_sign": {"agree": 5, "disagree": 0}, "on_each_pair's_order": {"agree": 7, "disagree": 0, "too_close_to_tell": 3}, "mean_difference": 0.01, "mean_absolute_difference_as_percent_of_the_mean_size": 10.0, "mean_absolute_difference_in_changes_between_members_as_percent_of_their_mean_size": 38.8}}}, {"quantity": "the energy of the fastest reaction's top on the full layer, from the reactants, in eV", "methods_and_checks": ["Plane-wave PAW DFT on slabs in the DFT code. Learned potentials proposed the structures, r²SCAN+rVV10 converged them, and any other method is a single point on those. Energies have no zero-point terms. Each member has the fastest of its searched reactions, by transition-state theory at 250 °C and 10 Pa, so the sort can change along the series. A product can fall back until its by-product leaves, or until a further step uses it up, which is assumed to take a second. An H atom that splits off an arriving molecule on a metal is assumed not to return. The layer is one packing in a small periodic cell, on an ideal slab, and a missing molecule repeats in every cell. A real layer has a range of gaps, and boundaries and dirt, and can spread aside to make room. A co-reactant can also change it, as by hydrolysing a silane's remaining ligands. So these numbers don't say whether a real film grows. No barrier in a layer has been checked against a measurement. Forty cases on layers were searched again, from another seed and with twice the effort. In r²SCAN+rVV10, 76 bound states moved by 0.06 eV on average (5% of the binding), and three were lower by 0.2 to 0.9 eV. 126 reactions' tops moved by 0.15 eV (13% of their mean distance from the gas's level): 12 were lower by 0.2 to 1.3 eV, and 14 higher by 0.2 to 1.0. So the fastest rate at 250 °C moved over a hundredfold on 17 of 75 faces. Both searches share their potentials and their rules for sites, and can miss the same path. These are calculated steps on ideal slabs, and no forecast of whether or where a film grows, even where the methods agree. A rule that we built on such steps called 22 of 50 published cases of selective deposition rightly (44%), where always saying “no selectivity” gets 25."], "members": [{"member": "Hf(NMe₂)₄ [tetrakis(dimethylamido)hafnium]", "note": "[C₂H₃O₂]* + Hf(NMe₂)₄ → NMe₂* + [C₂H₃O₂]Hf(NMe₂)₃*, where the inhibitor's group is in square brackets. Its top is a constrained structure, and no saddle. Somewhere on its path other bonds changed too, or an inhibitor was pushed up.", "r²SCAN+rVV10": -1.47, "rev-vdW-DF2": -0.9, "optB88-vdW": -1.27}, {"member": "HfCl₄ [hafnium tetrachloride]", "note": "HfCl₄ → its products* (Hf–Cl parted). It's taken to have no barrier, which DFT didn't test."}, {"member": "MoCl₅ [molybdenum pentachloride]", "note": "MoCl₅ → MoCl₄* + Cl*. Somewhere on its path other bonds changed too, or an inhibitor was pushed up.", "r²SCAN+rVV10": -1.59, "rev-vdW-DF2": -0.97, "optB88-vdW": -1.24}, {"member": "Ru(EtCp)₂ [bis(ethylcyclopentadienyl)ruthenium]", "note": "Ru(EtCp)₂ → C₁₄H₁₇Ru* + H*, by C–H scission.", "r²SCAN+rVV10": 0.69, "rev-vdW-DF2": 0.99, "optB88-vdW": 0.59}, {"member": "Ru(tmm)(CO)₃ [tricarbonyl(trimethylenemethane)ruthenium]", "note": "Ru(tmm)(CO)₃ → Ru(tmm)(CO)₂* + CO. Its top is a constrained structure, and no saddle. The path was still rising at its top, so the true one may be higher, unless that rise was only the springs' strain.", "r²SCAN+rVV10": 0.73, "rev-vdW-DF2": 1.15, "optB88-vdW": 0.75}], "agreement": {"margin": 0.1, "all methods": {"on_each_member's_sign": {"agree": 4, "disagree": 0}, "on_each_pair's_order": {"agree": 4, "disagree": 0, "too_close_to_tell": 2}}, "rev-vdW-DF2 against r²SCAN+rVV10": {"on_each_member's_sign": {"agree": 4, "disagree": 0}, "on_each_pair's_order": {"agree": 4, "disagree": 0, "too_close_to_tell": 2}, "mean_difference": 0.478, "mean_absolute_difference_as_percent_of_the_mean_size": 42.6, "mean_absolute_difference_in_changes_between_members_as_percent_of_their_mean_size": 12.2}, "optB88-vdW against r²SCAN+rVV10": {"on_each_member's_sign": {"agree": 4, "disagree": 0}, "on_each_pair's_order": {"agree": 4, "disagree": 0, "too_close_to_tell": 2}, "mean_difference": 0.118, "mean_absolute_difference_as_percent_of_the_mean_size": 15.0, "mean_absolute_difference_in_changes_between_members_as_percent_of_their_mean_size": 16.8}}}, {"quantity": "the whole precursor's adsorption energy on the layer with one molecule missing, in eV", "methods_and_checks": ["Plane-wave PAW DFT on slabs in the DFT code. Learned potentials proposed the structures, r²SCAN+rVV10 converged them, and any other method is a single point on those. Energies have no zero-point terms. Each member has the fastest of its searched reactions, by transition-state theory at 250 °C and 10 Pa, so the sort can change along the series. A product can fall back until its by-product leaves, or until a further step uses it up, which is assumed to take a second. An H atom that splits off an arriving molecule on a metal is assumed not to return. The layer is one packing in a small periodic cell, on an ideal slab, and a missing molecule repeats in every cell. A real layer has a range of gaps, and boundaries and dirt, and can spread aside to make room. A co-reactant can also change it, as by hydrolysing a silane's remaining ligands. So these numbers don't say whether a real film grows. No barrier in a layer has been checked against a measurement. Forty cases on layers were searched again, from another seed and with twice the effort. In r²SCAN+rVV10, 76 bound states moved by 0.06 eV on average (5% of the binding), and three were lower by 0.2 to 0.9 eV. 126 reactions' tops moved by 0.15 eV (13% of their mean distance from the gas's level): 12 were lower by 0.2 to 1.3 eV, and 14 higher by 0.2 to 1.0. So the fastest rate at 250 °C moved over a hundredfold on 17 of 75 faces. Both searches share their potentials and their rules for sites, and can miss the same path. These are calculated steps on ideal slabs, and no forecast of whether or where a film grows, even where the methods agree. A rule that we built on such steps called 22 of 50 published cases of selective deposition rightly (44%), where always saying “no selectivity” gets 25."], "members": [{"member": "Hf(NMe₂)₄ [tetrakis(dimethylamido)hafnium]", "note": "The full layer's own pose binds less well without the missing molecule.", "r²SCAN+rVV10": -1.11, "rev-vdW-DF2": -0.89, "optB88-vdW": -1.3}, {"member": "HfCl₄ [hafnium tetrachloride]", "note": "The full layer's own pose binds less well without the missing molecule.", "r²SCAN+rVV10": -1.86, "rev-vdW-DF2": -1.44, "optB88-vdW": -1.7}, {"member": "MoCl₅ [molybdenum pentachloride]", "r²SCAN+rVV10": -1.98, "rev-vdW-DF2": -1.6, "optB88-vdW": -1.84}, {"member": "Ru(EtCp)₂ [bis(ethylcyclopentadienyl)ruthenium]", "note": "The full layer's own pose binds less well without the missing molecule.", "r²SCAN+rVV10": -0.99, "rev-vdW-DF2": -0.77, "optB88-vdW": -1.13}, {"member": "Ru(tmm)(CO)₃ [tricarbonyl(trimethylenemethane)ruthenium]", "r²SCAN+rVV10": -0.82, "rev-vdW-DF2": -0.61, "optB88-vdW": -0.94}], "agreement": {"margin": 0.1, "all methods": {"on_each_member's_sign": {"agree": 5, "disagree": 0}, "on_each_pair's_order": {"agree": 10, "disagree": 0}}, "rev-vdW-DF2 against r²SCAN+rVV10": {"on_each_member's_sign": {"agree": 5, "disagree": 0}, "on_each_pair's_order": {"agree": 10, "disagree": 0}, "mean_difference": 0.29, "mean_absolute_difference_as_percent_of_the_mean_size": 21.4, "mean_absolute_difference_in_changes_between_members_as_percent_of_their_mean_size": 18.2}, "optB88-vdW against r²SCAN+rVV10": {"on_each_member's_sign": {"agree": 5, "disagree": 0}, "on_each_pair's_order": {"agree": 10, "disagree": 0}, "mean_difference": -0.03, "mean_absolute_difference_as_percent_of_the_mean_size": 11.1, "mean_absolute_difference_in_changes_between_members_as_percent_of_their_mean_size": 30.7}}}, {"quantity": "the energy of the fastest reaction's top on the layer with one molecule missing, from the reactants, in eV", "methods_and_checks": ["Plane-wave PAW DFT on slabs in the DFT code. Learned potentials proposed the structures, r²SCAN+rVV10 converged them, and any other method is a single point on those. Energies have no zero-point terms. Each member has the fastest of its searched reactions, by transition-state theory at 250 °C and 10 Pa, so the sort can change along the series. A product can fall back until its by-product leaves, or until a further step uses it up, which is assumed to take a second. An H atom that splits off an arriving molecule on a metal is assumed not to return. The layer is one packing in a small periodic cell, on an ideal slab, and a missing molecule repeats in every cell. A real layer has a range of gaps, and boundaries and dirt, and can spread aside to make room. A co-reactant can also change it, as by hydrolysing a silane's remaining ligands. So these numbers don't say whether a real film grows. No barrier in a layer has been checked against a measurement. Forty cases on layers were searched again, from another seed and with twice the effort. In r²SCAN+rVV10, 76 bound states moved by 0.06 eV on average (5% of the binding), and three were lower by 0.2 to 0.9 eV. 126 reactions' tops moved by 0.15 eV (13% of their mean distance from the gas's level): 12 were lower by 0.2 to 1.3 eV, and 14 higher by 0.2 to 1.0. So the fastest rate at 250 °C moved over a hundredfold on 17 of 75 faces. Both searches share their potentials and their rules for sites, and can miss the same path. These are calculated steps on ideal slabs, and no forecast of whether or where a film grows, even where the methods agree. A rule that we built on such steps called 22 of 50 published cases of selective deposition rightly (44%), where always saying “no selectivity” gets 25."], "members": [{"member": "Hf(NMe₂)₄ [tetrakis(dimethylamido)hafnium]", "note": "O–H* + Hf(NMe₂)₄ → O–Hf(NMe₂)₃* + HNMe₂. Its top is a constrained structure, and no saddle. Somewhere on its path other bonds changed too, or an inhibitor was pushed up.", "r²SCAN+rVV10": -2.5, "rev-vdW-DF2": -1.85, "optB88-vdW": -2.42}, {"member": "HfCl₄ [hafnium tetrachloride]", "note": "O–H* + HfCl₄ → O–HfCl₃* + HCl. Its top is a constrained structure, and no saddle. The path was still rising at its top, so the true one may be higher, unless that rise was only the springs' strain. Somewhere on its path other bonds changed too, or an inhibitor was pushed up.", "r²SCAN+rVV10": -1.14, "rev-vdW-DF2": -0.94, "optB88-vdW": -1.17}, {"member": "MoCl₅ [molybdenum pentachloride]", "note": "[C₂H₃O₂]* + MoCl₅ → Cl* + [C₂H₃O₂]MoCl₄*, where the inhibitor's group is in square brackets. It's taken to have no barrier, which DFT didn't test. Somewhere on its path other bonds changed too, or an inhibitor was pushed up."}, {"member": "Ru(EtCp)₂ [bis(ethylcyclopentadienyl)ruthenium]", "note": "Ru(EtCp)₂ → C₁₄H₁₇Ru* + H*, by C–H scission. Its top is a constrained structure, and no saddle.", "r²SCAN+rVV10": 0.62, "rev-vdW-DF2": 1.01, "optB88-vdW": 0.63}, {"member": "Ru(tmm)(CO)₃ [tricarbonyl(trimethylenemethane)ruthenium]", "note": "Ru(tmm)(CO)₃ → Ru(tmm)(CO)₂* + CO. Its top is a constrained structure, and no saddle. The path was still rising at its top, so the true one may be higher, unless that rise was only the springs' strain. Somewhere on its path other bonds changed too, or an inhibitor was pushed up.", "r²SCAN+rVV10": 0.49, "rev-vdW-DF2": 0.93, "optB88-vdW": 0.51}], "agreement": {"margin": 0.1, "all methods": {"on_each_member's_sign": {"agree": 4, "disagree": 0}, "on_each_pair's_order": {"agree": 5, "disagree": 0, "too_close_to_tell": 1}}, "rev-vdW-DF2 against r²SCAN+rVV10": {"on_each_member's_sign": {"agree": 4, "disagree": 0}, "on_each_pair's_order": {"agree": 5, "disagree": 0, "too_close_to_tell": 1}, "mean_difference": 0.42, "mean_absolute_difference_as_percent_of_the_mean_size": 35.4, "mean_absolute_difference_in_changes_between_members_as_percent_of_their_mean_size": 12.7}, "optB88-vdW against r²SCAN+rVV10": {"on_each_member's_sign": {"agree": 4, "disagree": 0}, "on_each_pair's_order": {"agree": 6, "disagree": 0}, "mean_difference": 0.02, "mean_absolute_difference_as_percent_of_the_mean_size": 2.9, "mean_absolute_difference_in_changes_between_members_as_percent_of_their_mean_size": 3.1}}}]}